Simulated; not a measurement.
{"formula": "Ti5Ga11", "space_group": "P4mm", "property": "plasma frequency and Fermi velocity", "method": {"name": "r²SCAN", "program": "The DFT code and BoltzTraP2 26.3.1", "known_error": "In our tests on 28 metals, its plasma frequencies missed the measured ones by 13% in the median and were mostly too high, most of all in the magnets Fe and FeSn, at 1.7 and 2.6 times the measured."}, "notes": ["BoltzTraP2 interpolated the bands from 570 irreducible k-points. The sums over the Fermi surface are at 300 K, without spin–orbit coupling. The plasma frequency is Drude's, unscreened. All electrons are taken to have one mean free path λ, which isn't calculated. Correlations that make electrons heavier are left out."], "structure": {"cell": {"a": 3.862, "c": 16.513}, "sites": [["Ti", "1a", 0, 0, 0], ["Ti", "1a", 0, 0, 0.2392], ["Ti", "1a", 0, 0, 0.4812], ["Ti", "1b", 0.5, 0.5, 0.4938], ["Ti", "1b", 0.5, 0.5, 0.7338], ["Ga", "1a", 0, 0, 0.7347], ["Ga", "1b", 0.5, 0.5, 0.2425], ["Ga", "1b", 0.5, 0.5, 0.9913], ["Ga", "2c", 0.5, 0, 0.1176], ["Ga", "2c", 0.5, 0, 0.3674], ["Ga", "2c", 0.5, 0, 0.6093], ["Ga", "2c", 0.5, 0, 0.8647]], "relaxed_in": "r²SCAN", "starting_structure": "a guess, made by putting other elements into another crystal's structure, and relaxing or resizing it with learned potentials"}, "values": {"plasma_frequency_eV": 3.41, "rms_fermi_velocity_1e5_m_per_s": 4.75, "resistivity_times_mean_free_path_1e-16_ohm_m2": 20.8, "lowest_plasma_frequency_eV": 1.8, "highest_plasma_frequency_eV": 3.97, "resistivity_times_mean_free_path_along_best_axis_1e-16_ohm_m2": 15.5, "resistivity_times_mean_free_path_along_worst_axis_1e-16_ohm_m2": 65.8}, "ground_state": {"method": "r²SCAN", "program": "dft", "energy_above_hull_meV_per_atom": 38, "magnetic_order": "none"}, "notes_on_the_results": {"notes": ["The plasma frequency is 3.97 eV in the ab plane and 1.80 along c, with a root mean square of 3.41. On their own k-mesh, these sums have 0.30 states per eV and atom at the Fermi level.", "The resistivity times λ is 15.5 × 10⁻¹⁶ Ω m² in the ab plane and 65.8 along c, with a harmonic mean of 20.8."]}, "run_times": {"this_property": ["r²SCAN single point with band energies, 7 runs (16 atoms, 196 k-points): from 18 s (bands at 44 k-points) to 95 s (bands at 320 k-points) on 16 vCPUs, summing to 5.9 min.", "BoltzTraP2, band interpolation and Boltzmann transport, 4 runs (16 atoms, 7 bands): from 4 s (98 irreducible k-points) to 8 s (570 irreducible k-points) on 4 vCPUs (AMD EPYC), summing to 22 s.", "Together these used 96 vCPU-minutes."]}}